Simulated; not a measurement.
{"formula": "Y4Pd12Al", "space_group": "Im-3m", "property": "orbital make-up of the electronic states", "method": {"name": "r²SCAN, with Löwdin's projections of the states", "program": "our DFT code", "known_error": "In our tests on 61 crystals, our DFT code and VASP agreed within 0.05 eV on a centre and 1 point on a share nine times in ten, but another choice of orbitals often changes a share by 10 to 60% of itself, and typically moves a centre by 0.1 eV, or by 0.3 for an early metal's d and 0.7 for a metal's p."}, "notes": ["Our DFT code projects the states on free atoms' orbitals, made orthogonal by Löwdin's method, and our own script averages over energy, so counts and shares are approximate.", "A shell's centre is the mean energy of the middle 80% of its filled states, over all its element's atoms, and its marks are the means around their 10% and 90% points. Its count includes its share of the bonds, so a formally empty shell has one too.", "Energies are from the Fermi level, and states are counted down to −12 eV, or −17 for Y 4d and Al 3p. A shell may have gaps between its marks, so its centre is a mean and needn't be a level. Weight in a distant band can pull a mark far out, and the centre too.", "Densities of states are of both spins, and are converged to about 5%, except beside narrow peaks and in dips. Those at the Fermi level are averaged over about 0.1 eV, so beside a steep edge they take in its tail.", "The d shell of Y is wide enough to take in part of the neighbours' states, so its weight in the filled states and at the Fermi level can be too high."], "caution": "Some of these results are doubtful; see the notes after them.", "values": {"filled_shells": {"Y 4d": {"electrons_per_atom": 1.9, "centre_eV": -3.13, "lower_mark_eV": -4.9, "upper_mark_eV": -0.9}, "Pd 4d": {"electrons_per_atom": 9.3, "centre_eV": -3.25, "lower_mark_eV": -4.7, "upper_mark_eV": -1.6}, "Al 3p": {"electrons_per_atom": 2.1, "centre_eV": -3.69, "lower_mark_eV": -5.5, "upper_mark_eV": -0.9}}, "states_at_the_fermi_level_per_eV_per_atom": 0.12, "mean_states_per_eV_per_atom_in_ranges_from_the_fermi_level": {"−1.5 to 0 eV": 0.51, "−0.3 to 0 eV": 0.15, "0 to 0.3 eV": 0.13, "0 to 1.5 eV": 0.42}, "shares_at_the_fermi_level_percent": {"Y 4d": 23, "Pd 4d": 23, "Al 3p": 11, "the rest": 43}, "states_at_the_fermi_level_per_eV_per_atom_of_its_element": {"Y 4d": 0.12, "Pd 4d": 0.04, "Al 3p": 0.24}}, "structure": {"cell": {"a": 8.382}, "sites": [["Y", "8c", 0.25, 0.25, 0.25], ["Pd", "12d", 0.25, 0, 0.5], ["Pd", "12e", 0.284, 0, 0], ["Al", "2a", 0, 0, 0]], "relaxed_in": "r²SCAN", "starting_structure": "a guess, made by putting other elements into another crystal's structure, and relaxing or resizing it with learned potentials"}, "ground_state": {"method": "r²SCAN", "program": "our DFT code", "energy_above_hull_meV_per_atom": 0, "magnetic_order": "none"}, "notes_on_the_results": {"notes": ["Within 1.5 eV of the Fermi level the density of states, per eV and atom and averaged over about 0.1 eV, is highest (1.24) at −1.30 eV. Within 1.5 eV of the Fermi level it is lowest (0.12) at +0.10 eV.", "The rest of the states lies in shells that aren't named, such as most elements' outer s, or in no orbital, as between the atoms. At the Fermi level it is so large that the named shells are a poor description. Most metals' empty p shells aren't projected on, so their neighbours' counts and shares take in part of that weight."]}, "run_times": {"this_property": ["Our DFT code, r²SCAN single point with density of states (17 atoms, 6×6×6 k-mesh, 11×11×11 k-mesh for the density of states): 19 s on 16 vCPUs (AMD EPYC)."]}}